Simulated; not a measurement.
{"film": "amorphous Ga–Zn oxide (Ga:Zn = 1:2)", "defect": "an added N₂ molecule", "series": "N₂ molecules in amorphous Ga–Zn oxide (Ga:Zn = 1:2), from site to site", "method": "Plane-wave PAW DFT in our DFT code, at the one k-point (¼, ¼, ¼) and at the film's own fixed lattice. r²SCAN found the structures, with the middle of a smooth cutoff at 330 eV in the searches and then at 540 eV. HSE06, DD-PBE0 and HISS are single points at those structures, at 510 eV. DD-PBE0 has 1/ε∞ = 0.302 of exact exchange, by the film's calculated ε∞, and HISS is a double range-separated hybrid. An even number of electrons was relaxed without spin, and then tested for a lower magnetic state in r²SCAN, but not in the hybrids. \"HSE06, relaxed\" is no single point, but has each structure converged again in HSE06. At each charge DFT relaxed starting structures about the site. Where a first round of those gave a form of the wanted sort, with an even number of electrons, a learned potential proposed more. The lowest form of that sort was taken, which needn't be the lowest in the cell. Where hops were searched, it then settled, step by step, into any lower minimum that it reaches with its charge kept, either over less than 0.2 eV or, if that minimum is no hop away, by a way no higher than its lowest hop. The film wasn't annealed about it. Only whole, neutral N₂ was searched. The first starts lay within about 3.5 Å of the chosen O, and were followed wherever they relaxed to. No dispersion correction was added, which would lower a molecule's energy in the film. Its turning and rattling are treated as harmonic vibrations, which is crude in a wide void. A formation energy counts from the free molecule at rest. The edges are from a 2×2×2 mesh through Γ. Electrons that spread over more than a quarter of the atoms are the band's, and give no value. Atoms' charges and spins, lengths and harmonic wavenumbers are r²SCAN's, the last with all but the defect's own atoms held. A free energy adds the ideal gases, those atoms' modes and an O₂'s spin states, less the chosen O's three modes for each O of the film that those atoms include or replace, and no other change in the film's vibrations or edges. To see whether the glass itself had relaxed, each of r²SCAN's forms was undone and relaxed, which can miss a gain. A form one hop away wasn't, and may include one. It's the end of a hop that was recorded, and others may end lower. In, Ga and Zn count as bonded to O, F or N within 2.65, 2.35 and 2.5 Å, and to Cl within 0.35 more. Two anions are bonded within 2.1 Å, or 2.3 with Cl. A metal's count of O leaves out an added O₂. Its bond to O is broken or made if it passes that length by 0.15 Å on both sides. Coordinates are in Å from the middle of the defect's anions, or from the O that has most of a lone hole, as are a form's distances to the chosen site and to other forms. The film's change leaves out any atom that is added or taken out, with its bonds.", "film's_making": "The film is modelled by 7 cubic, periodic and stoichiometric cells of 156 atoms, with no surface and no hydrogen of their own. A learned potential cooled each from a melt, at 30 K/ps from 1,900 to 700 K, at no pressure. Most compositions were cooled more slowly, but those like this one then tend to crystallise. 1 more of this film's cells was dropped for beginning to crystallise. r²SCAN relaxed the cells to zero pressure, though a cube keeps a shear stress of about 1 GPa, and aged them: it put a vacancy (neutral, and +2) or a proton at each O, or a hydride beside each metal atom, relaxed, undid that and relaxed again, and kept any form that was over 0.04 eV lower with no O–O or metal–metal bond. A wider search can still find lower ones. A sputtered or ALD film isn't made so, and its structure may differ.", "known_errors": "At 30 sites of ten such defects in three compositions, r²SCAN's search was repeated with up to twice the starts and other random shakes. Of their 55 forms, 51 kept their energy within 0.05 eV. The other four differed by 0.3 to 0.5 eV (20 to 35% of r²SCAN's mean gap), two each way, so a search can miss a lower form. In cells four times as large, relaxed again in r²SCAN at the lower cutoff and with no new search, 55 formation energies moved by 0.13 eV, and 39 levels by 0.12 (root mean squares; both about 9% of that gap). Those of charged added O, of two holes and of two trapped electrons moved by up to 0.5. At the same structures, 16 r²SCAN levels differed in VASP by 0.04 eV, and 47 formation energies by 0.08 (root mean squares; 3 and 6% of that gap).", "lab_check": "No energy or level of this defect in an amorphous film was compared with a measurement, so those and their trends with composition are unchecked.", "cell": {"atoms": "Ga24 Zn48 O84", "side_Å": 12.61, "film's_density_g/cm³": 5.14}, "site": "cell 3, site 99, an O that was chosen beside its cell's widest void", "cell's_gap_eV": {"r²SCAN": 1.33, "HSE06": 2.56, "DD-PBE0": 3.78, "HISS": 3.45, "HSE06, relaxed": 2.59}, "charges": [{"charge": "0", "starting_structures": "27", "it_is": "an N₂ molecule", "bonds": ["N–N at 1.094 Å"], "its_anions": [{"atom": "N", "its_metals_(and_how_many_O_each_has)": "none", "Bader_charge_e": 0.02}, {"atom": "N", "its_metals_(and_how_many_O_each_has)": "none", "Bader_charge_e": -0.07}], "from_the_chosen_site_Å": 2.72, "film's_change": {"furthest_move": "Zn by 0.70 Å", "move_over_0.5_Å": "1 Zn and 1 O", "bonds_broken": "3 Zn–O", "bonds_made": "1 Zn–O"}, "atoms_within_3.5_Å_xyz": "N -0.41 0.08 -0.35; N 0.41 -0.08 0.35; Zn 0.97 2.20 1.54; O -0.49 2.89 0.57; O 1.40 0.07 -2.65; O -2.24 0.22 2.22; Zn 0.68 -1.66 -2.67; O 0.71 -3.03 0.81; O -1.39 -1.69 -2.48; O -0.43 -1.47 3.07; Ga 1.06 -2.24 2.42; O 2.53 2.36 0.46; Zn -2.98 -1.55 -0.97", "its_own_atoms'_wavenumbers_cm⁻¹": [2399, 163, 137, 119, 95, 74], "formation_energy_eV": {"r²SCAN": 0.13, "HSE06": 0.46, "DD-PBE0": 0.42, "HISS": 0.33, "HSE06, relaxed": 0.46}, "to_add_for_a_free_energy_eV": {"against": "1 bar of N₂"}}], "notes": ["At charge 0, the film doesn't go back once the defect is undone, but in r²SCAN stays 0.07 eV over where it began."], "note_on_the_runs": "A run of rough relaxations has up to four, with the time of all and the steps of the longest.", "run_times": ["rough r²SCAN relaxations of a search, in our DFT code, 9 runs (156 to 158 atoms): 56 to 1,148 s each on 4 vCPUs (AMD EPYC, Intel Xeon).", "relaxations with a learned potential, and not DFT (158 atoms): 6 s on one shared H100.", "r²SCAN relaxation and single point, in our DFT code, 3 runs (156 to 158 atoms): 153 to 280 s each on 8 vCPUs (AMD EPYC, Intel Xeon).", "single points in HSE06, DD-PBE0, HISS, with the search for lower states, in our DFT code, 2 runs (156 to 158 atoms): 37 to 38 s each on one H100.", "HSE06 relaxation and single point, in our DFT code, 2 runs (156 to 158 atoms): 23 to 29 s each on one H100.", "r²SCAN force constants by finite differences, in our DFT code, 2 runs (156 to 158 atoms): 202 to 349 s each on 8 vCPUs (AMD EPYC).", "the molecule N₂ in each method, with its modes, in our DFT code (2 atoms): 148 s on 8 vCPUs (AMD EPYC).", "single points in r²SCAN, HSE06, DD-PBE0, HISS, with the search for lower states, in our DFT code (156 atoms): 112 s on one H100.", "single points in HSE06, with the search for lower states, in our DFT code (156 atoms): 38 s on one H100."]}